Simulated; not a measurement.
{"property": "segregation of a dopant, solute or vacancy to a planar fault", "host": "Ru", "host_structure": "hcp", "fault": "coherent twin boundary on (1 0 -1 1)", "guest": "Rh on a site of Ru", "series": ["Guests on sites of Ru at the coherent twin boundary on (1 0 -1 1) in hcp Ru"], "definition": "A segregation energy is that of the cell with the guest at a site, less that with it at the reference, 8.4 Å from the fault's middle. A negative one means that the fault binds the guest. The crystal is mirrored across the boundary.", "method": "r²SCAN, with plane waves and PAW, in a fixed periodic cell of 252 sites, in which the faults lie 19 Å apart and the guest 9.7 Å from its images. The learned potential PET-MAD, which knows no charge, relaxed 15 starts, with the guest or its neighbours pushed off each site. r²SCAN relaxed every atom, from each ideal site, keeping each start's symmetry. The plane waves faded out smoothly about a cutoff of 450 eV, with Gaussian smearing of 0.2 eV, and energies are taken to zero width. It was relaxed on 4×3×1 k-points, and its energy is on 7×6×1 (generalised). The DFT code's search for lower electronic states ran on each final structure, on the coarser mesh, and included magnetic ones. PBEsol and RPBE repeated the main sites as single points on r²SCAN's structures, at 360 and 360 eV. The structures were scaled by 0.996 for PBEsol and 1.011 for RPBE, which brings the pure host to that functional's own volume. There is no spin–orbit coupling, and no vibration or temperature. Neighbours are listed out to 3.22 Å, or to 1.22 times the nearest one's distance if that is more.", "known_errors": "These segregation energies haven't been checked against measurements. Wider or longer cells, or denser k-meshes, moved the energies of ten substitutional solutes in nonmagnetic elemental metals by 0.005 eV (5%) on average, and at most by 0.02. Larger cells weren't tried in compounds. A search with three times the starts and no symmetry changed one of 13 cases drawn at random, none of them an interstitial, by over 0.01 eV. That was Ni in TiN, by 0.06, which can leave its site in several directions. A metal's expansion is an estimate, corrected by the finer mesh's stress and a guessed stiffness, and can differ by 0.05 Å from its relaxed structure's.", "segregation_energy_on_the_tighter_site_in_the_fault's_middle_plane_eV": {"r2SCAN": -0.026, "PBEsol": -0.035, "RPBE": -0.022}, "agreement": "The methods agree on the sign. They span 0.013, or 47% of their mean size.", "lowest_site_near_the_fault": {"height_ang": -1.89, "segregation_energy_eV": {"r2SCAN": -0.033, "PBEsol": -0.03, "RPBE": -0.031}}, "sites": [{"height_ang": 0.0, "segregation_energy_eV": {"r2SCAN": -0.026, "PBEsol": -0.035, "RPBE": -0.022}, "r2SCAN": {"without_the_guest": {"neighbours_ang": "2 Ru at 2.526, 4 Ru at 2.610, 2 Ru at 2.617, 1 Ru at 2.623, 2 Ru at 2.704", "bader_charge_e": 0.0}, "neighbours_ang": "2 Ru at 2.547, 4 Ru at 2.618, 1 Ru at 2.627, 2 Ru at 2.636, 2 Ru at 2.701", "move_off_the_site_ang": 0.0, "bader_charge_e": -0.24, "segregation_on_the_coarser_mesh_eV": -0.021}}, {"height_ang": 0.0, "segregation_energy_eV": {"r2SCAN": -0.015, "PBEsol": -0.008, "RPBE": -0.02}, "r2SCAN": {"without_the_guest": {"neighbours_ang": "2 Ru at 2.617, 1 Ru at 2.623, 2 Ru at 2.704, 4 Ru at 2.726, 4 Ru at 2.886", "bader_charge_e": 0.0}, "neighbours_ang": "3 Ru at 2.623, 2 Ru at 2.717, 4 Ru at 2.740, 4 Ru at 2.891", "move_off_the_site_ang": 0.0, "bader_charge_e": -0.22, "segregation_on_the_coarser_mesh_eV": -0.015}}, {"height_ang": -1.89, "segregation_energy_eV": {"r2SCAN": -0.033, "PBEsol": -0.03, "RPBE": -0.031}, "r2SCAN": {"without_the_guest": {"neighbours_ang": "3 Ru at 2.609, 1 Ru at 2.675, 2 Ru at 2.685, 2 Ru at 2.704, 2 Ru at 2.716, 2 Ru at 2.726", "bader_charge_e": -0.01}, "neighbours_ang": "3 Ru at 2.617, 1 Ru at 2.685, 2 Ru at 2.700, 2 Ru at 2.711, 2 Ru at 2.716, 2 Ru at 2.747", "move_off_the_site_ang": 0.01, "bader_charge_e": -0.24, "segregation_on_the_coarser_mesh_eV": -0.032}}, {"height_ang": -8.07, "segregation_energy_eV": {"r2SCAN": -0.011}, "r2SCAN": {"without_the_guest": {"neighbours_ang": "6 Ru at 2.642, 6 Ru at 2.705", "bader_charge_e": 0.0}, "neighbours_ang": "6 Ru at 2.654, 6 Ru at 2.711", "move_off_the_site_ang": 0.0, "bader_charge_e": -0.23, "segregation_on_the_coarser_mesh_eV": -0.01}}, {"height_ang": -8.41, "role": "the reference", "stands_at_eV": 0.0, "r2SCAN": {"without_the_guest": {"neighbours_ang": "6 Ru at 2.643, 4 Ru at 2.702, 2 Ru at 2.705", "bader_charge_e": 0.0}, "neighbours_ang": "6 Ru at 2.655, 4 Ru at 2.708, 2 Ru at 2.711", "move_off_the_site_ang": 0.0, "bader_charge_e": -0.23}}], "relaxation_volume_at_the_reference_from_the_cell's_pressure_r2SCAN_ang3": 0.2, "clean_fault_r2SCAN": {"energy_mJ_per_m2": 589, "expansion_along_the_normal_ang": 0.06, "volume_for_each_site_ang3": 13.55}, "perfect_crystal_r2SCAN": {"space_group": "P6_3/mmc (194)", "unstrained_cell_to_which_the_indices_refer": {"a_ang": 2.704, "b_ang": 2.704, "c_ang": 4.263, "alpha": 90.0, "beta": 90.0, "gamma": 120.0}, "bulk_modulus_at_fixed_shape_and_sites_GPa": 338}, "structures_r2SCAN": {"about": "The atoms are those nearest the guest, in Å from it, with z along the fault's normal.", "cell_ang": [[0.0, -9.727, 0.0], [9.465, 4.864, 0.0], [0.0, 0.0, 37.078]], "at_a_height_of_0.0_ang": ["Rh 0.000 0.000 0.000", "Ru 0.000 -1.107 -2.294", "Ru 0.000 -1.107 2.294", "Ru 1.354 1.193 -1.896", "Ru 1.354 1.193 1.896", "Ru -1.354 1.193 -1.896", "Ru -1.354 1.193 1.896", "Ru 0.000 2.627 0.000", "Ru 1.352 -2.262 0.000", "Ru -1.352 -2.262 0.000", "Ru 2.701 -0.007 0.000", "Ru -2.701 -0.007 0.000", "Ru 2.702 -1.097 -2.278", "Ru 2.702 -1.097 2.278", "Ru -2.702 -1.097 -2.278", "Ru -2.702 -1.097 2.278", "Ru -2.705 2.619 0.000", "Ru 2.705 2.619 0.000", "Ru 0.000 -3.673 -1.885", "Ru 0.000 -3.673 1.885", "Ru 1.352 0.031 -4.299", "Ru 1.352 0.031 4.299", "Ru -1.352 0.031 -4.299", "Ru -1.352 0.031 4.299", "Ru 0.000 2.279 -3.979", "Ru 0.000 2.279 3.979", "Ru -1.352 3.770 -2.279", "Ru -1.352 3.770 2.279", "Ru 1.352 3.770 -2.279", "Ru 1.352 3.770 2.279"], "at_the_reference": ["Rh 0.000 0.000 0.000", "Ru 0.000 -2.631 0.337", "Ru -1.354 -1.501 -1.720", "Ru 1.354 -1.501 -1.720", "Ru 1.354 2.257 0.346", "Ru -1.354 2.257 0.346", "Ru 0.000 1.128 2.404", "Ru -1.352 -1.126 2.056", "Ru 1.352 -1.126 2.056", "Ru 2.709 0.002 -0.002", "Ru -2.709 0.002 -0.002", "Ru 1.357 1.129 -2.058", "Ru -1.357 1.129 -2.058", "Ru 0.000 -0.367 -3.761", "Ru 2.704 1.118 2.395", "Ru -2.705 -2.619 0.342", "Ru 2.705 -2.619 0.342", "Ru -2.704 1.118 2.395", "Ru 0.000 3.371 -1.715", "Ru 0.000 -3.738 -2.056", "Ru 0.000 3.742 2.051", "Ru 1.352 -0.011 4.438", "Ru -1.352 -0.011 4.438", "Ru -1.352 -3.746 2.396", "Ru 1.352 -3.746 2.396", "Ru -2.706 -0.366 -3.763", "Ru 2.706 -0.366 -3.763", "Ru 4.057 2.246 0.341", "Ru -4.057 -1.490 -1.715", "Ru -4.057 2.246 0.341"]}, "run_times": ["r²SCAN relaxation of the perfect crystal, in the DFT code (2 atoms): 19 s on 8 vCPUs (AMD EPYC).", "a search of a boundary's structures on the learned potential PET-MAD (36 atoms): 39 s on 16 vCPUs (Intel Xeon).", "r²SCAN relaxation of a fault, with single points of it and of the perfect crystal, in the DFT code (36 atoms): 875 s on 16 vCPUs (AMD EPYC).", "a search of a guest's sites and forms on the learned potential PET-MAD (252 atoms): 91 s on 16 vCPUs (Intel Xeon).", "r²SCAN runs of the wide cell without a guest, in the DFT code, 2 runs (252 atoms): 800 to 3,319 s each on 16 vCPUs (Intel Xeon).", "r²SCAN relaxation and single point of a guest at one site, in the DFT code, 5 runs (252 atoms): 2,538 to 6,336 s each on 32 vCPUs (AMD EPYC, AMD EPYC 9755, Intel Xeon).", "PBEsol search for the perfect crystal's volume, in the DFT code (2 atoms): 7 s on 8 vCPUs (AMD EPYC).", "PBEsol single points on r²SCAN's structures, in the DFT code, 4 runs (252 atoms): 1,440 to 2,218 s each on 32 vCPUs (AMD EPYC 9755).", "RPBE search for the perfect crystal's volume, in the DFT code (2 atoms): 9 s on 8 vCPUs (AMD EPYC).", "RPBE single points on r²SCAN's structures, in the DFT code, 4 runs (252 atoms): 1,353 to 2,136 s each on 32 vCPUs (AMD EPYC 9755)."]}